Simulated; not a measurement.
{"formula": "La2NiRh3", "space_group": "R-3m", "property": "plasma frequency and Fermi velocity", "method": {"name": "r²SCAN", "program": "The DFT code and BoltzTraP2 26.3.1", "known_error": "In our tests on 28 metals, its plasma frequencies missed the measured ones by 13% in the median and were mostly too high, most of all in the magnets Fe and FeSn, at 1.7 and 2.6 times the measured."}, "notes": ["BoltzTraP2 interpolated the bands from 580 irreducible k-points. The sums over the Fermi surface are at 300 K, without spin–orbit coupling. The plasma frequency is Drude's, unscreened. All electrons are taken to have one mean free path λ, which isn't calculated. Correlations that make electrons heavier are left out."], "structure": {"cell": {"a": 5.473, "c": 12.504}, "sites": [["La", "6c", 0, 0, 0.372], ["Ni", "3a", 0, 0, 0], ["Rh", "9d", 0.5, 0, 0.5]], "relaxed_in": "r²SCAN", "starting_structure": "a guess, made by putting other elements into another crystal's structure, and relaxing or resizing it with learned potentials"}, "values": {"plasma_frequency_eV": 3.29, "rms_fermi_velocity_1e5_m_per_s": 3.85, "resistivity_times_mean_free_path_1e-16_ohm_m2": 18.3, "lowest_plasma_frequency_eV": 3.13, "highest_plasma_frequency_eV": 3.37, "resistivity_times_mean_free_path_along_best_axis_1e-16_ohm_m2": 17.6, "resistivity_times_mean_free_path_along_worst_axis_1e-16_ohm_m2": 19.7}, "ground_state": {"method": "r²SCAN", "program": "dft", "energy_above_hull_meV_per_atom": 0, "magnetic_order": "none"}, "notes_on_the_results": {"notes": ["The plasma frequency is 3.37 eV in the ab plane and 3.13 along c, with a root mean square of 3.29. On their own k-mesh, these sums have 0.50 states per eV and atom at the Fermi level.", "The resistivity times λ is 17.6 × 10⁻¹⁶ Ω m² in the ab plane and 19.7 along c, with a harmonic mean of 18.3."]}, "run_times": {"this_property": ["r²SCAN single point with band energies, 2 runs (6 atoms, 484 k-points): 11 s (bands at 85 k-points) and 19 s (bands at 231 k-points) on 4 vCPUs (AMD EPYC).", "r²SCAN single point with band energies, 3 runs (6 atoms, 484 k-points): from 10 s (bands at 320 k-points) to 13 s (bands at 580 k-points) on 16 vCPUs (AMD EPYC), summing to 33 s.", "BoltzTraP2, band interpolation and Boltzmann transport, 3 runs (6 atoms): from 3 s (5 bands, 85 irreducible k-points) to 5 s (6 bands, 580 irreducible k-points) on 4 vCPUs (Intel Xeon), summing to 12 s.", "Together these used 12 vCPU-minutes."]}}